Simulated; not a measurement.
{"material": "F-43m YPtSb(110) on I4mm Pb₂ZrTiO₆(100) [perovskite (110)]", "family": "junctions of semiconductors and insulators", "design": {"substrate": "Pb2ZrTiO6", "film": "YPtSb", "fit": 1}, "method": "One abrupt interface between two stoichiometric slabs in vacuum, at 0 K, with the film strained to the substrate. Indices are on the axes of each space group's standard setting. Each crystal was relaxed beforehand in r²SCAN+rVV10 in VASP. The learned potential PET-MAD ranked its faces and endings, and with D3 chose the arrangement, and but for magnetic metals and some other magnets set the film's thinning and inner displacements and each slab's far face, which DFT holds as they are. r²SCAN+rVV10 in our DFT code (PAW, 480 eV, dipole correction) relaxed up to 6 Å on each side of the interface, and the same atoms of each slab alone, for up to three pairs of endings. The values are those of the pair with the highest work of separation less the cost of its two cuts, which is the potential's less what the bare slabs gain in DFT. That pair's bare substrate is then looked up in a table, made once beforehand, of the slabs that this library's calculations relaxed for the same cut of that face. The lowest in the same cell and on the same k-mesh is taken, unless one on another mesh, or in a smaller cell that tiles this one, is clearly lower. Any with more paired anions is passed over. The table's slab is run as it stands, in this cell and on this k-mesh, and here it's 0.25 J/m² lower than the search's own. So the work of separation, the substrate's bare levels and the dipole are that slab's. The bare film is the search's own, and may not be its lowest. The field that carries the joined cell's band edges to the interface is still fitted with the search's own slab. Band edges are those of the unstrained bulk crystals in HSE06, plus any spin–orbit shift, lined up by the atoms' potentials in each slab's middle, and followed to the interface along any field there. The spin–orbit shifts of Pb₂ZrTiO₆ are HSE06's own, on that build. They're how far the whole zone's edges move, against the mean potential, when the coupling is turned on. The spin–orbit shifts of YPtSb are from r²SCAN in VASP.", "check_against_measurements": {"summary": "The valence offsets were compared with published measurements on 103 pairs, whatever face was measured, and the conduction offsets on 40, many of them derived from measured gaps. They were 0.91 and 0.93 eV off (root mean square). Half of the valence offsets were within 0.38 eV, but 19 missed by over 1 eV, and the worst by 3.9 eV. Sorted afterwards, those with a face that is said to be made neutral by a partly filled plane, or with a warning of a field, did no better than predicting no change, and those with a gap of over 6 eV were about 1.2 eV off. The work and the dipole are unchecked. About a fifth of the library was added after this comparison: most of its magnets, ordered alloys and semimetals, every crystal of over 24 atoms, and those with Pr, Nd or a noble gas.", "properties": {"valence offset": {"bar": "missed, with a mean error in a change of 0.92 eV, against a bar of 0.35 and 1.76 for predicting no change", "least_change_taken_as_resolved": "0.95 eV"}, "conduction offset": {"bar": "missed, with a mean error in a change of 0.70 eV, against a bar of 0.35 and 1.42 for predicting no change", "least_change_taken_as_resolved": "0.95 eV"}}}, "known_limit": "Our DFT code often warns that a k-mesh, which is shifted off Γ, lacks the crystal's symmetry. For 107 bulk crystals with that warning, the HSE06 gaps were within 0.1 eV of VASP's. Its effect on the slabs is untested.", "warnings": ["Pb₂ZrTiO₆ is a small ordered cell, which stands for a crystal whose mixed atoms are usually disordered. Its gap and band edges may differ from a random one's by a few tenths of an eV.", "Nothing tests how far the two crystals would react in time, or whether this interface could be grown. Other faces, endings or oxygen contents can give very different values."], "caution": "Some of these results are doubtful; see the notes after them.", "substrate": {"formula": "Pb2ZrTiO6", "space_group": "I4mm", "lattice_lengths_A": [5.683, 5.683, 8.287], "face": "(100)", "cells_in_the_ending": 1, "outer_planes_before_relaxing": "O₂, Pb₂ZrTiO₂ at 1.5 Å, O₄ at 2.9 Å (the cut goes through a plane of O₄, and leaves it partly filled, with O₂)", "on_the_relaxed_bare_face": "each element's outermost atom lies at a depth of 0.0 Å for Pb, 0.5 Å for O, 1.9 Å for Zr and 2.3 Å for Ti", "hse06_gap_eV": 3.11, "r2scan_rvv10_gap_without_spin_orbit_coupling_eV": 2.58, "spin_orbit_coupling_included": true, "bare_ionisation_energy_eV": 5.48, "bare_electron_affinity_eV": 2.36}, "film": {"formula": "YPtSb", "space_group": "F-43m", "lattice_lengths_A": [6.566, 6.566, 6.566], "face": "(110)", "cells_in_the_ending": 1, "outer_planes_before_relaxing": "YPtSb, YPtSb at 2.3 Å", "on_the_relaxed_bare_face": "each element's outermost atom lies at a depth of 0.0 Å for Sb, 0.1 Å for Y and 0.3 Å for Pt", "note": "The lattice lengths are the unstrained crystal's, and the bare levels the strained film's.", "hse06_gap_eV": 0.64, "r2scan_rvv10_gap_without_spin_orbit_coupling_eV": 0.53, "spin_orbit_coupling_included": true, "bare_ionisation_energy_eV": 3.65, "bare_electron_affinity_eV": 3.01}, "fit": "3 cells of YPtSb(110) on 2 of Pb₂ZrTiO₆(100), with [1-1-2] along [001], in 94.2 Å² and 230 atoms; the film is strained by +3.1% and −0.1% in the plane and −1.1% along its normal", "values": {"valence_offset_eV": 2.89, "conduction_offset_eV": 0.42, "work_of_separation_J_per_m2": 1.56, "shortest_distance_across_A": 2.17, "interface_dipole_eV": 1.07, "alignment": "staggered (type II), with the lower conduction edge in Pb₂ZrTiO₆ and the higher valence edge in YPtSb"}, "standard_errors": {}, "definitions": {"valence_offset_eV": "The film's valence edge less the substrate's.", "conduction_offset_eV": "The film's conduction edge less the substrate's.", "work_of_separation_J_per_m2": "The energy to part the interface into two relaxed slabs, with the film still strained.", "shortest_distance_across_A": "The shortest distance between an atom of the substrate and one of the film.", "interface_dipole_eV": "How far joining raises the film's levels against the substrate's, from where a common vacuum level puts them."}, "search": ["the learned potential PET-MAD, with D3's dispersion, relaxed 32 placings, and has a work of separation of 1.82 J/m² for this one, against its own bare slabs", "Pb₂ZrTiO₆ ends, before relaxing and in one cell of its face, in O₂, Pb₂ZrTiO₂ at 1.5 Å, O₄ at 2.9 Å (the cut goes through a plane of O₄, and leaves it partly filled, with O₂)", "YPtSb ends, before relaxing and in one cell of its face, in YPtSb, YPtSb at 2.3 Å", "Pb₂ZrTiO₆'s indices are on its ordered cell's axes, and its (100) is the (110) face of its parent perovskite"], "other_endings": [], "bonding": "shortest distance across 2.17 Å (Y–O, the film's atom first); contacts within 1.17 times their covalent radii and 0.7 Å of both atoms' shortest: Y–O 7.4 per nm² at 2.17–2.41 Å, Pt–Pb 2.1 per nm² at 2.89–2.91 Å, Sb–Pb 2.1 per nm² at 2.97–3.31 Å, Pt–Zr 1.1 per nm² at 3.13 Å", "structure": {"cell_A": [[0.0, 8.287, 0.0], [-11.366, 0.0, 0.0], [0.0, 0.0, 56.0]], "symbols": "O O Pb Pb Zr Ti O O O O O O Pb Pb Zr Ti O O O O O O Pb Pb Zr Ti O O O O O O Pb Pb Zr Ti O O O O O O Pb Pb Zr Ti O O O O O O Pb Pb Zr Ti O O O O O O Pb Pb Zr Ti O O O O O O Pb Pb Zr Ti O O O O O O Pb Pb Zr Ti O O O O O O Pb Pb Zr Ti O O O O O O Pb Pb Zr Ti O O O O O O Pb Pb Zr Ti O O O O O O Pb Pb Zr Ti O O O O O O Pb Pb Zr Ti O O O O Y Pt Sb Y Pt Sb Y Pt Sb Y Pt Sb Y Pt Sb Y Pt Sb Y Pt Sb Y Pt Sb Y Pt Sb Y Pt Sb Y Pt Sb Y Pt Sb Y Pt Sb Y Pt Sb Y Pt Sb Y Pt Sb Y Pt Sb Y Pt Sb Y Pt Sb Y Pt Sb Y Pt Sb Y Pt Sb Y Pt Sb Y Pt Sb Y Pt Sb Y Pt Sb Y Pt Sb Y Pt Sb Y Pt Sb Y Pt Sb", "substrate_atoms": 140, "positions_from_the_learned_potential_A": [[-3.87, 6.65, 7.11], [-1.33, 2.4, 7.07], [-2.9, 0.2, 8.07], [-2.56, 4.22, 7.79], [-11.12, 6.49, 8.24], [-0.09, 2.33, 8.33], [-5.88, 4.53, 8.2], [-11.07, 0.46, 8.3], [-1.11, 2.46, 9.83], [-3.96, 2.71, 9.18], [-4.41, 6.54, 9.88], [-1.64, 6.8, 9.44], [-0.1, 4.3, 11.13], [-11.21, 0.11, 11.08], [-2.87, 2.4, 10.93], [-2.76, 6.5, 10.93], [-3.03, 0.43, 10.9], [-2.65, 4.66, 11.01], [-4.22, 6.78, 12.38], [-1.46, 6.78, 12.38], [-1.38, 2.64, 12.47], [-4.3, 2.64, 12.47], [-2.84, 0.07, 13.84], [-2.84, 4.21, 13.84], [-0.0, 6.49, 13.84], [-0.0, 2.36, 13.84], [-5.68, 4.54, 13.84], [-0.0, 0.53, 13.84], [-1.38, 2.64, 15.22], [-4.3, 2.64, 15.22], [-4.22, 6.78, 15.31], [-1.46, 6.78, 15.31], [-0.0, 4.21, 16.69], [-0.0, 0.07, 16.69], [-2.84, 2.35, 16.69], [-2.84, 6.51, 16.69], [-2.84, 0.39, 16.69], [-2.84, 4.67, 16.69], [-4.22, 6.78, 18.07], [-1.46, 6.78, 18.07], [-1.38, 2.64, 18.15], [-4.3, 2.64, 18.15], [-2.84, 0.07, 19.53], [-2.84, 4.21, 19.53], [-0.0, 6.49, 19.53], [-0.0, 2.36, 19.53], [-5.68, 4.54, 19.53], [-0.0, 0.53, 19.53], [-1.38, 2.64, 20.91], [-4.3, 2.64, 20.91], [-4.27, 6.8, 21.04], [-1.54, 6.76, 20.93], [-11.21, 4.3, 22.26], [-11.29, 0.01, 22.44], [-2.72, 2.48, 22.48], [-2.77, 6.44, 22.37], [-2.9, 0.45, 22.42], [-2.91, 4.66, 22.26], [-4.14, 6.78, 23.8], [-1.35, 6.62, 23.62], [-1.37, 2.63, 23.97], [-4.33, 2.57, 23.76], [-2.86, 0.34, 25.04], [-2.91, 3.45, 26.61], [-0.26, 6.46, 25.35], [-5.8, 2.42, 24.98], [-5.7, 4.46, 25.14], [-11.33, 0.47, 25.11], [-6.96, 2.39, 26.47], [-2.05, 6.74, 26.28], [-9.55, 6.65, 7.11], [-7.01, 2.4, 7.07], [-8.59, 0.2, 8.07], [-8.25, 4.22, 7.79], [-5.44, 6.49, 8.24], [-5.77, 2.33, 8.33], [-0.2, 4.53, 8.2], [-5.39, 0.46, 8.3], [-6.79, 2.46, 9.83], [-9.64, 2.71, 9.18], [-10.09, 6.54, 9.88], [-7.32, 6.8, 9.44], [-5.78, 4.3, 11.13], [-5.52, 0.11, 11.08], [-8.56, 2.4, 10.93], [-8.44, 6.5, 10.93], [-8.71, 0.43, 10.9], [-8.34, 4.66, 11.01], [-9.9, 6.78, 12.38], [-7.15, 6.78, 12.38], [-7.06, 2.64, 12.47], [-9.99, 2.64, 12.47], [-8.52, 0.07, 13.84], [-8.52, 4.21, 13.84], [-5.68, 6.49, 13.84], [-5.68, 2.36, 13.84], [-11.37, 4.54, 13.84], [-5.68, 0.53, 13.84], [-7.06, 2.64, 15.22], [-9.99, 2.64, 15.22], [-9.9, 6.78, 15.31], [-7.15, 6.78, 15.31], [-5.68, 4.21, 16.69], [-5.68, 0.07, 16.69], [-8.52, 2.35, 16.69], [-8.52, 6.51, 16.69], [-8.52, 0.39, 16.69], [-8.52, 4.67, 16.69], [-9.9, 6.78, 18.07], [-7.15, 6.78, 18.07], [-7.06, 2.64, 18.15], [-9.99, 2.64, 18.15], [-8.52, 0.07, 19.53], [-8.52, 4.21, 19.53], [-5.68, 6.49, 19.53], [-5.68, 2.36, 19.53], [-11.37, 4.54, 19.53], [-5.68, 0.53, 19.53], [-7.06, 2.64, 20.91], [-9.99, 2.64, 20.91], [-9.99, 6.71, 21.1], [-7.2, 6.74, 21.01], [-5.56, 4.23, 22.21], [-5.36, 0.22, 22.28], [-8.53, 2.33, 22.33], [-8.48, 6.45, 22.41], [-8.67, 0.37, 22.44], [-8.58, 4.65, 22.33], [-9.95, 6.68, 23.94], [-7.22, 6.73, 23.92], [-7.07, 2.52, 23.72], [-10.02, 2.67, 23.76], [-8.74, 0.06, 25.03], [-8.31, 4.13, 25.63], [-5.59, 6.43, 25.1], [-11.19, 2.33, 25.13], [-0.03, 4.54, 25.75], [-5.58, 0.55, 25.25], [-9.97, 2.54, 26.52], [-5.19, 6.95, 27.01], [-10.67, 8.23, 48.83], [-7.8, 8.22, 48.63], [-1.18, 5.42, 48.93], [-10.66, 4.12, 46.55], [-0.22, 6.86, 46.57], [-8.78, 6.81, 46.54], [-10.67, 8.23, 44.26], [-7.82, 8.2, 44.26], [-1.19, 5.45, 44.26], [-6.88, 1.33, 41.96], [-0.24, 6.82, 41.97], [-8.77, 6.83, 41.96], [-10.67, 8.23, 39.67], [-7.82, 8.2, 39.67], [-1.19, 5.45, 39.67], [-10.67, 4.09, 37.37], [-0.24, 6.82, 37.37], [-8.77, 6.83, 37.37], [-10.67, 8.23, 35.08], [-7.82, 8.2, 35.08], [-8.77, 2.68, 35.08], [-10.67, 4.09, 32.78], [-0.24, 6.82, 32.78], [-8.77, 6.83, 32.78], [-10.55, 8.27, 30.5], [-7.7, 0.09, 30.16], [-1.19, 5.49, 30.45], [-10.77, 4.01, 27.94], [-0.18, 6.95, 28.36], [-8.85, 6.79, 27.98], [-3.09, 2.71, 48.83], [-0.22, 2.69, 48.63], [-4.97, 8.19, 48.93], [-3.08, 6.88, 46.55], [-4.01, 1.33, 46.57], [-1.2, 1.28, 46.54], [-3.09, 2.71, 44.26], [-0.24, 2.68, 44.26], [-4.98, 8.21, 44.26], [-10.67, 4.09, 41.96], [-4.03, 1.29, 41.97], [-1.19, 1.3, 41.96], [-3.09, 2.71, 39.67], [-0.24, 2.68, 39.67], [-4.98, 8.21, 39.67], [-3.09, 6.85, 37.37], [-4.03, 1.29, 37.37], [-1.19, 1.3, 37.37], [-3.09, 2.71, 35.08], [-0.24, 2.68, 35.08], [-1.19, 5.45, 35.08], [-3.09, 6.85, 32.78], [-4.03, 1.29, 32.78], [-1.19, 1.3, 32.78], [-2.99, 2.8, 30.65], [-0.16, 2.7, 30.45], [-4.95, 8.24, 30.51], [-3.28, 6.8, 28.07], [-3.85, 1.41, 28.49], [-1.19, 1.28, 28.26], [-6.88, 5.47, 48.83], [-4.01, 5.46, 48.63], [-8.76, 2.66, 48.93], [-6.87, 1.35, 46.55], [-7.8, 4.09, 46.57], [-4.99, 4.05, 46.54], [-6.88, 5.47, 44.26], [-4.03, 5.44, 44.26], [-8.77, 2.68, 44.26], [-3.09, 6.85, 41.96], [-7.82, 4.06, 41.97], [-4.98, 4.07, 41.96], [-6.88, 5.47, 39.67], [-4.03, 5.44, 39.67], [-8.77, 2.68, 39.67], [-6.88, 1.33, 37.37], [-7.82, 4.06, 37.37], [-4.98, 4.07, 37.37], [-6.88, 5.47, 35.08], [-4.03, 5.44, 35.08], [-4.98, 8.21, 35.08], [-6.88, 1.33, 32.78], [-7.82, 4.06, 32.78], [-4.98, 4.07, 32.78], [-6.91, 5.64, 30.56], [-4.04, 5.48, 30.54], [-8.73, 2.69, 30.42], [-6.33, 0.59, 27.51], [-7.87, 4.31, 28.45], [-5.14, 3.89, 28.55]], "relaxed_positions_A": [[-3.87, 6.65, 7.11], [-1.33, 2.4, 7.07], [-2.9, 0.2, 8.07], [-2.56, 4.22, 7.79], [-11.12, 6.49, 8.24], [-0.09, 2.33, 8.33], [-5.88, 4.53, 8.2], [-11.07, 0.46, 8.3], [-1.11, 2.46, 9.83], [-3.96, 2.71, 9.18], [-4.41, 6.54, 9.88], [-1.64, 6.8, 9.44], [-0.1, 4.3, 11.13], [-11.21, 0.11, 11.08], [-2.87, 2.4, 10.93], [-2.76, 6.5, 10.93], [-3.03, 0.43, 10.9], [-2.65, 4.66, 11.01], [-4.22, 6.78, 12.38], [-1.46, 6.78, 12.38], [-1.38, 2.64, 12.47], [-4.3, 2.64, 12.47], [-2.84, 0.07, 13.84], [-2.84, 4.21, 13.84], [0.0, 6.49, 13.84], [0.0, 2.36, 13.84], [-5.68, 4.54, 13.84], [0.0, 0.53, 13.84], [-1.38, 2.64, 15.22], [-4.3, 2.64, 15.22], [-4.22, 6.78, 15.31], [-1.46, 6.78, 15.31], [0.0, 4.21, 16.69], [0.0, 0.07, 16.69], [-2.84, 2.35, 16.69], [-2.84, 6.51, 16.69], [-2.84, 0.39, 16.69], [-2.84, 4.67, 16.69], [-4.22, 6.78, 18.07], [-1.46, 6.78, 18.07], [-1.38, 2.64, 18.15], [-4.3, 2.64, 18.15], [-2.84, 0.07, 19.53], [-2.84, 4.21, 19.53], [0.0, 6.49, 19.53], [0.0, 2.36, 19.53], [-5.68, 4.54, 19.53], [0.0, 0.53, 19.53], [-1.38, 2.64, 20.91], [-4.3, 2.64, 20.91], [-4.26, 6.8, 21.01], [-1.55, 6.76, 20.9], [-11.21, 4.32, 22.29], [-11.29, 0.02, 22.4], [-2.72, 2.44, 22.47], [-2.8, 6.46, 22.36], [-2.89, 0.43, 22.37], [-2.93, 4.66, 22.25], [-4.18, 6.76, 23.77], [-1.33, 6.59, 23.57], [-1.39, 2.62, 24.0], [-4.39, 2.5, 23.69], [-2.95, 0.5, 25.22], [-2.95, 3.52, 26.55], [-0.27, 6.52, 25.28], [-5.81, 2.45, 25.01], [-5.64, 4.45, 25.16], [-11.3, 0.48, 25.1], [-6.99, 2.38, 26.47], [-1.99, 6.83, 26.3], [-9.55, 6.65, 7.11], [-7.01, 2.4, 7.07], [-8.59, 0.2, 8.07], [-8.25, 4.22, 7.79], [-5.44, 6.49, 8.24], [-5.77, 2.33, 8.33], [-0.2, 4.53, 8.2], [-5.39, 0.46, 8.3], [-6.79, 2.46, 9.83], [-9.64, 2.71, 9.18], [-10.09, 6.54, 9.88], [-7.32, 6.8, 9.44], [-5.78, 4.3, 11.13], [-5.52, 0.11, 11.08], [-8.56, 2.4, 10.93], [-8.44, 6.5, 10.93], [-8.71, 0.43, 10.9], [-8.34, 4.66, 11.01], [-9.9, 6.78, 12.38], [-7.15, 6.78, 12.38], [-7.06, 2.64, 12.47], [-9.99, 2.64, 12.47], [-8.52, 0.07, 13.84], [-8.52, 4.21, 13.84], [-5.68, 6.49, 13.84], [-5.68, 2.36, 13.84], [-11.37, 4.54, 13.84], [-5.68, 0.53, 13.84], [-7.06, 2.64, 15.22], [-9.99, 2.64, 15.22], [-9.9, 6.78, 15.31], [-7.15, 6.78, 15.31], [-5.68, 4.21, 16.69], [-5.68, 0.07, 16.69], [-8.52, 2.35, 16.69], [-8.52, 6.51, 16.69], [-8.52, 0.39, 16.69], [-8.52, 4.67, 16.69], [-9.9, 6.78, 18.07], [-7.15, 6.78, 18.07], [-7.06, 2.64, 18.15], [-9.99, 2.64, 18.15], [-8.52, 0.07, 19.53], [-8.52, 4.21, 19.53], [-5.68, 6.49, 19.53], [-5.68, 2.36, 19.53], [-11.37, 4.54, 19.53], [-5.68, 0.53, 19.53], [-7.06, 2.64, 20.91], [-9.99, 2.64, 20.91], [-9.99, 6.72, 21.09], [-7.22, 6.75, 20.99], [-5.52, 4.23, 22.25], [-5.37, 0.23, 22.32], [-8.52, 2.35, 22.33], [-8.49, 6.47, 22.42], [-8.65, 0.38, 22.4], [-8.61, 4.67, 22.31], [-9.94, 6.72, 23.89], [-7.21, 6.72, 23.91], [-7.08, 2.59, 23.74], [-10.04, 2.69, 23.76], [-8.71, 0.11, 25.04], [-8.39, 4.12, 25.59], [-5.58, 6.43, 25.11], [-11.2, 2.31, 25.14], [0.05, 4.63, 25.76], [-5.61, 0.55, 25.24], [-9.98, 2.56, 26.52], [-5.12, 7.02, 27.0], [-10.6, 8.33, 48.84], [-7.74, 8.32, 48.65], [-1.12, 5.52, 48.95], [-10.59, 4.21, 46.56], [-0.16, 6.95, 46.59], [-8.71, 6.91, 46.55], [-10.61, 8.33, 44.27], [-7.75, 8.3, 44.27], [-1.13, 5.54, 44.27], [-6.82, 1.42, 41.98], [-0.17, 6.92, 41.98], [-8.71, 6.93, 41.98], [-10.61, 8.33, 39.68], [-7.75, 8.3, 39.68], [-1.13, 5.54, 39.68], [-10.61, 4.19, 37.39], [-0.17, 6.92, 37.39], [-8.71, 6.93, 37.39], [-10.61, 8.33, 35.09], [-7.75, 8.3, 35.09], [-8.71, 2.78, 35.09], [-10.61, 4.19, 32.79], [-0.17, 6.92, 32.8], [-8.71, 6.93, 32.8], [-10.55, 8.35, 30.49], [-7.69, 0.1, 30.41], [-1.14, 5.55, 30.46], [-10.78, 4.05, 27.92], [-0.15, 6.99, 28.38], [-8.82, 6.83, 28.0], [-3.02, 2.81, 48.84], [-0.16, 2.79, 48.65], [-4.91, 8.28, 48.95], [-3.02, 6.98, 46.56], [-3.95, 1.43, 46.59], [-1.14, 1.38, 46.55], [-3.03, 2.81, 44.27], [-0.17, 2.77, 44.27], [-4.92, 8.31, 44.27], [-10.61, 4.19, 41.98], [-3.96, 1.39, 41.98], [-1.13, 1.4, 41.98], [-3.03, 2.81, 39.68], [-0.17, 2.77, 39.68], [-4.92, 8.31, 39.68], [-3.03, 6.95, 37.39], [-3.96, 1.39, 37.39], [-1.13, 1.4, 37.39], [-3.03, 2.81, 35.09], [-0.17, 2.77, 35.09], [-1.13, 5.54, 35.09], [-3.03, 6.95, 32.79], [-3.96, 1.39, 32.8], [-1.13, 1.4, 32.8], [-2.97, 2.85, 30.6], [-0.13, 2.77, 30.5], [-4.9, 8.33, 30.51], [-3.24, 6.79, 28.08], [-3.87, 1.5, 28.42], [-1.16, 1.31, 28.25], [-6.81, 5.57, 48.84], [-3.95, 5.55, 48.65], [-8.69, 2.76, 48.95], [-6.8, 1.45, 46.56], [-7.74, 4.19, 46.59], [-4.92, 4.14, 46.55], [-6.82, 5.57, 44.27], [-3.96, 5.54, 44.27], [-8.71, 2.78, 44.27], [-3.03, 6.95, 41.98], [-7.75, 4.16, 41.98], [-4.92, 4.16, 41.98], [-6.82, 5.57, 39.68], [-3.96, 5.54, 39.68], [-8.71, 2.78, 39.68], [-6.82, 1.42, 37.39], [-7.75, 4.16, 37.39], [-4.92, 4.16, 37.39], [-6.82, 5.57, 35.09], [-3.96, 5.54, 35.09], [-4.92, 8.31, 35.09], [-6.82, 1.42, 32.79], [-7.75, 4.16, 32.8], [-4.92, 4.16, 32.8], [-6.85, 5.66, 30.54], [-3.98, 5.54, 30.59], [-8.67, 2.75, 30.41], [-6.34, 0.6, 27.54], [-7.85, 4.35, 28.43], [-5.11, 3.98, 28.54]], "largest_force_eV_per_A": 0.035}, "notes_on_the_results": {"warnings": ["Pb₂ZrTiO₆'s bare levels, and so the dipole, are those of its partly filled plane, and may be far from a real surface's. So may the line-up, where the crystals hardly bond.", "The joined cell has rearranged, moving an atom of O in Pb₂ZrTiO₆ by 2.7 Å, and another search could end elsewhere.", "Alone, the slab of Pb₂ZrTiO₆ has rearranged, moving an atom of O by 2.9 Å. Its bare levels are that slab's, and the work is measured against it.", "The method joins the film to the table's slab again only where under 0.5 J/m² of work is left, so this joined cell is the search's own, and may not be the lowest. A lower one would have a higher work, and could have another line-up and dipole.", "The comparison with measurements had each search's own bare slabs and joined cell, so it doesn't test a work that is found this way.", "The comparison with measurements had no search of the whole zone, and took every spin–orbit shift from r²SCAN, so it doesn't test how the edges of Pb₂ZrTiO₆ are found here."]}, "run_times": ["structure search with the learned potential PET-MAD and D3 (230 atoms): 931 s on 16 vCPUs (AMD EPYC).", "r²SCAN+rVV10 potentials and edges of a bulk crystal in our DFT code, 2 runs (3 to 10 atoms): 6 to 7 s each on 16 vCPUs (AMD EPYC).", "HSE06 band edges of a bulk crystal in our DFT code, 2 runs (3 to 10 atoms): 9 to 39 s each on 16 vCPUs (AMD EPYC, Intel Xeon).", "r²SCAN+rVV10 relaxation of a slab in our DFT code, 3 runs (90 to 230 atoms): 106 to 1,412 s each on 16 vCPUs (AMD EPYC).", "r²SCAN+rVV10 single point of a slab in our DFT code, 3 runs (90 to 230 atoms): 100 to 700 s each on 16 vCPUs (AMD EPYC, Intel Xeon).", "r²SCAN+rVV10 single point of the table's slab in our DFT code (140 atoms): 216 s on 16 vCPUs (Intel Xeon).", "HSE06 band edges of Pb₂ZrTiO₆, at listed points and over the zone, in our DFT code (10 atoms): 21 s on 16 vCPUs (AMD EPYC).", "HSE06 band edges of Pb₂ZrTiO₆ over the zone, without and with spin–orbit coupling, each started from r²SCAN, in our DFT code (10 atoms): 351 s on 16 vCPUs (Intel Xeon).", "HSE06 band edges of YPtSb, at listed points and over the zone, in our DFT code (3 atoms): 12 s on 16 vCPUs (Intel Xeon)."]}